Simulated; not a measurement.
{"reaction": "RhCl(PF3)2 + HCl → RhHCl2(PF3)2", "what": "Oxidative addition in the gas: the metal inserts into the Cl–H bond of HCl.", "about": "One reaction of two uncharged molecules in the gas. The first is a precursor for atomic layer or chemical vapour deposition, a fragment of one or the product of its earlier exchanges, and the other a co-reactant, etchant, by-product or radical that it may meet. Such reactions run where doses overlap, and are only analogues of those on a surface. The reaction was listed by rule, so the same pair may react faster in another way, and its molecules may never have been made. Each is taken as a monomer, though some, such as BH3 and many of Al's, dimerise. Formulas show which atoms are joined, and no multiple bonds.", "method": {"program": "PySCF 2.15.1, in Gaussian basis sets with density fitting. Elements beyond Kr have scalar-relativistic core potentials, and lighter ones no relativity.", "search": "The learned potential OrbMol-v2 searched each molecule's shapes, conformers and spins. It sought the path from random guesses with the bonds half made, and by drawing the free molecules together, and followed each saddle down on both sides. Isomers of one complex are taken to interconvert freely.", "structures": "The lowest few forms of each molecule and the lowest path's saddles were relaxed in ωB97X-D3(BJ), in def2-TZVP with def2-SVP on C and H. So were that path's intermediates, and the reactants' complex and the deepest one where the potential binds them by over 34 kJ/mol, in one whole spin. That functional also gave the harmonic vibrations (by finite differences), the dipoles, the Mayer bond orders and the Hirshfeld charges, whose free atoms are spherical, spin-restricted Hartree–Fock ones.", "energies": "Single points on those structures in def2-TZVPD, with no counterpoise correction. ωB97M-V is the main method, and each molecule has the spin that is lowest in it. Open shells are unrestricted, and so is a singlet saddle, pair's complex or molecule with a partly filled d shell, where ωB97X-D3(BJ) finds that lower. Those states were tested for stability only in that functional, from which the others start. The d⁰ molecules of Cr, Ru and Os were tested too, unless a doubt says otherwise, but are taken as open shells only where all four functionals prefer that by 8 kJ/mol or more, since exact exchange favours it. Other singlet molecules are restricted and untested. r²SCAN has no exact exchange, and usually puts barriers too low. Spin–orbit coupling is left out, but for the levels of free O, OH and halogen atoms, which are from separate first-order PBE0 runs in our DFT code.", "CCSD(T)": "On restricted Hartree–Fock orbitals with a frozen core, in def2-TZVPP, plus MP2's change on going to def2-QZVPP. It isn't extrapolated to a complete basis. Transition metals' outer s and p shells, and the d shells of Ga to Br and In to I, are correlated in these valence bases with no counterpoise correction, which overbinds their saddles and complexes (by up to 26 kJ/mol, or 39%, in a few tests in MP2).", "thermal_terms": "Ideal gases at 1 bar, of rigid rotors with unscaled harmonic vibrations, each in one conformer. The entropy of modes under about 100 cm⁻¹ is damped by Grimme's formula. All the methods share these terms.", "rates": "Transition-state theory from the free reactants over each saddle, with Eckart's tunnelling. That is in series with their meeting, as hard spheres 5 Å across, and with the products' parting, by detailed balance with such a meeting (or for a single product, with its falling apart at kT/h). They're forward rates, in the limit of high pressure, with any complex in a steady state. An error of 10 kJ/mol changes one eightfold at 300 °C. The shared entropies' error can be tenfold too, and isn't in the spread."}, "known_errors": ["Against measurements on small molecules, ωB97M-V missed three of our five marks. Its reaction enthalpies are off by 7 kJ/mol on average (8%) in 27 cases with no transition metal, which passed, and by 20 (24%) in 14 with one, which missed. Its 16 rates of abstraction are off threefold on average, which passed. Its 12 other rates are off twentyfold, and their changes between like cases by 106%, which missed. The worst are its only two of transition metals: Ti(NMe2)4 with NH3 is ten million times too slow, for no known reason, and Fe(CO)4 with H2, which changes spin, 20,000 times too fast. Its 20 activation energies are off by 7 kJ/mol (42%), which missed. In that order CCSD(T), which lacks that Ti case, is off by 6%, 16%, elevenfold, eightfold and 21%. Four more cases have no calculated rate. Nearly all the rates are of silanes and germanes, and none is of Mo, W, Ru, Rh or Ir, nor of an exchange between centres, a silylation, an addition to an oxo or a transfer of O.", "In 47 random cases with a rate, most of them small, a separate search from other random starts gave one over ten times higher in 1 (2%), by 300,000 times, and over ten times lower in 2.", "DFT refines only the potential's lowest saddle for a stage, unless that fails. "], "molecules": {"RhCl(PF3)2": {"spin": "singlet", "charges_e": ["Rh +0.13"], "dipole_D": 2.99, "symmetry_number": 1}, "HCl": {"spin": "singlet", "reacting_bonds": ["Cl–H 1.28 Å, order 0.99"], "charges_e": ["Cl -0.13"], "dipole_D": 1.26, "symmetry_number": 1}, "RhHCl2(PF3)2": {"spin": "singlet", "reacting_bonds": ["Rh–Cl 2.31 Å, order 0.81", "Rh–H 1.50 Å, order 0.91"], "charges_e": ["Rh +0.24"], "dipole_D": 5.29, "symmetry_number": 1}}, "the_parted_bond_in_the_product": "Cl–H 3.01 Å, order 0.00", "reaction_enthalpy_at_298_K_kJ_mol": {"ωB97M-V": -55.8, "PW6B95-D3(BJ)": -52.0, "PBE0-D3(BJ)": -60.6, "r²SCAN-D4": -79.5, "CCSD(T)": -53.6, "range": "27.5 kJ/mol, 46% of their mean size", "signs": "agree"}, "of_which_zero_point_kJ_mol": 8.1, "reaction_entropy_at_298_K_J_mol_K": -151.5, "ωB97M-V_reaction_free_energy_at_1_bar_kJ_mol": {"100 °C": 0.8, "200 °C": 16.0, "300 °C": 31.2, "400 °C": 46.1}, "paths": [{"whole_spin": "singlet", "tries": 240, "path": "The lowest found. A lower one may exist.", "stages": [{"saddle_between": "the reactants' complex and the product, by descents in DFT", "imaginary_mode_cm-1": "811i", "enthalpy_over_the_free_reactants_at_298_K_kJ_mol": {"ωB97M-V": -9.9, "PW6B95-D3(BJ)": -12.6, "PBE0-D3(BJ)": -21.8, "r²SCAN-D4": -39.1, "CCSD(T)": -12.4, "range": "29.2 kJ/mol, 152% of their mean size", "signs": "agree"}, "of_which_zero_point_kJ_mol": 1.1, "entropy_at_298_K_J_mol_K": -143.9, "parting": ["Cl–H 1.70 Å, order 0.37"], "forming": ["Rh–Cl 2.36 Å, order 0.66", "Rh–H 1.59 Å, order 0.61"], "charge_on_the_first_reactants_atoms_e": 0.1, "structure_Å": "Rh 0.00 0.00 0.00; Cl -1.69 -0.82 1.33; F 2.97 0.00 -1.13; P 1.59 0.66 -1.32; F 1.44 0.49 -2.85; F 2.01 2.15 -1.27; F -2.39 -1.23 -1.78; P -1.65 0.08 -1.40; F -2.84 0.97 -0.99; F -1.40 0.65 -2.82; Cl 1.37 0.61 1.82; H 0.25 1.36 0.79"}], "lowest_complexes_found": [{"what": "the reactants' complex", "enthalpy_over_the_free_reactants_at_298_K_kJ_mol": {"ωB97M-V": -75.5, "PW6B95-D3(BJ)": -72.2, "PBE0-D3(BJ)": -76.3, "r²SCAN-D4": -77.6, "range": "5.4 kJ/mol, 7% of their mean size", "signs": "agree"}, "entropy_at_298_K_J_mol_K": -143.3, "parting": ["Cl–H 1.32 Å, order 0.85"], "forming": ["Rh–Cl 2.46 Å, order 0.43", "Rh–H 2.57 Å, order 0.00"], "charge_on_the_first_reactants_atoms_e": -0.14}]}], "rates": {"°C": [100, 200, 300, 400], "log10_rate_constant_cm3_per_molecule_and_s": {"ωB97M-V": [-12.5, -12.6, -12.7, -12.7], "PW6B95-D3(BJ)": [-12.2, -12.4, -12.5, -12.5], "PBE0-D3(BJ)": [-10.9, -11.3, -11.6, -11.8], "r²SCAN-D4": [-9.5, -9.7, -10.1, -10.5], "CCSD(T)": [-12.2, -12.4, -12.5, -12.5], "range": [3.0, 2.9, 2.6, 2.2]}, "ωB97M-V_log10_chance_per_collision": [-3.1, -3.3, -3.4, -3.4], "ωB97M-V_limited_at_300_°C_by": "a saddle", "ωB97M-V_tunnelling_factor_at_the_highest_saddle": [1.0, 1.0, 1.0, 1.0]}, "doubts": ["A single product has to lose its energy in collisions, so at a reactor's low pressure the rate can be far lower, or the product may fall apart in another way.", "Some of these results are doubtful; see the notes after them."], "notes_on_the_results": {"doubts": ["Its highest saddle lies below the free reactants in electronic energy, where transition-state theory overstates the rate. No barrier was sought on the way into the complex before it."]}, "run_times": ["search over shapes, conformers and spins, with the learned potential OrbMol-v2, 3 runs (2 to 12 atoms): 10 to 33 s each on 4 vCPUs (AMD EPYC, Intel Xeon).", "ωB97X-D3(BJ) relaxations and vibrations, and single points in four functionals, in PySCF, 2 runs (10 to 12 atoms): 1,721 to 2,663 s each on 16 vCPUs (AMD EPYC).", "ωB97X-D3(BJ) relaxations and vibrations, and single points in four functionals, in PySCF (2 atoms): 8 s on 4 vCPUs (AMD EPYC).", "search for a reaction's path, with the learned potential OrbMol-v2, 2 runs (12 atoms): 367 to 436 s each on 16 vCPUs (AMD EPYC).", "ωB97X-D3(BJ) saddle search and vibrations, and single points in four functionals, in PySCF (12 atoms): 3,452 s on 16 vCPUs (AMD EPYC).", "ωB97X-D3(BJ) relaxation of a complex, its vibrations, and single points in four functionals, in PySCF (12 atoms): 1,535 s on 16 vCPUs (AMD EPYC).", "CCSD(T) in a triple-zeta basis, and MP2 in that and a quadruple-zeta one, in PySCF, 3 runs (10 to 12 atoms): 4,893 to 8,289 s each on 32 vCPUs (AMD EPYC, Intel Xeon).", "CCSD(T) in a triple-zeta basis, and MP2 in that and a quadruple-zeta one, in PySCF (2 atoms): 4 s on 4 vCPUs (AMD EPYC)."]}